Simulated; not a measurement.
{"material": "Fm-3m PbS(100) on P4/nmm LaCuOSe(100)", "family": "junctions of semiconductors and insulators", "design": {"substrate": "LaCuOSe", "film": "PbS", "fit": 1}, "method": "One abrupt interface between two stoichiometric slabs in vacuum, at 0 K, with the film strained to the substrate. Indices are on the axes of each space group's standard setting. Each crystal was relaxed beforehand in r²SCAN+rVV10 in VASP. The learned potential PET-MAD ranked its faces and endings, and with D3 chose the arrangement, and but for magnetic metals and some other magnets set the film's thinning and inner displacements and each slab's far face, which DFT holds as they are. r²SCAN+rVV10 in our DFT code (PAW, 480 eV, dipole correction) relaxed up to 6 Å on each side of the interface, and the same atoms of each slab alone, for up to three pairs of endings. The values are those of the pair with the highest work of separation less the cost of its two cuts, which is the potential's less what the bare slabs gain in DFT. Band edges are those of the unstrained bulk crystals in HSE06, plus any spin–orbit shift, lined up by the atoms' potentials in each slab's middle, and followed to the interface along any field there. The spin–orbit shifts of PbS are HSE06's own, on that build. They're how far the whole zone's edges move, against the mean potential, when the coupling is turned on. The spin–orbit shifts of LaCuOSe are from r²SCAN in VASP.", "check_against_measurements": {"summary": "The valence offsets were compared with published measurements on 103 pairs, whatever face was measured, and the conduction offsets on 40, many of them derived from measured gaps. They were 0.91 and 0.93 eV off (root mean square). Half of the valence offsets were within 0.38 eV, but 19 missed by over 1 eV, and the worst by 3.9 eV. Sorted afterwards, those with a face that is said to be made neutral by a partly filled plane, or with a warning of a field, did no better than predicting no change, and those with a gap of over 6 eV were about 1.2 eV off. The work and the dipole are unchecked. About a fifth of the library was added after this comparison: most of its magnets, ordered alloys and semimetals, every crystal of over 24 atoms, and those with Pr, Nd or a noble gas.", "properties": {"valence offset": {"bar": "missed, with a mean error in a change of 0.92 eV, against a bar of 0.35 and 1.76 for predicting no change", "least_change_taken_as_resolved": "0.95 eV"}, "conduction offset": {"bar": "missed, with a mean error in a change of 0.70 eV, against a bar of 0.35 and 1.42 for predicting no change", "least_change_taken_as_resolved": "0.95 eV"}}}, "known_limit": "Our DFT code often warns that a k-mesh, which is shifted off Γ, lacks the crystal's symmetry. For 107 bulk crystals with that warning, the HSE06 gaps were within 0.1 eV of VASP's. Its effect on the slabs is untested.", "warnings": ["Nothing tests how far the two crystals would react in time, or whether this interface could be grown. Other faces, endings or oxygen contents can give very different values."], "caution": "Some of these results are doubtful; see the notes after them.", "substrate": {"formula": "LaCuOSe", "space_group": "P4/nmm", "lattice_lengths_A": [4.043, 4.043, 8.748], "face": "(100)", "cells_in_the_ending": 1, "outer_planes_before_relaxing": "LaCuOSe, LaCuOSe at 2.0 Å", "on_the_relaxed_bare_face": "each element's outermost atom lies at a depth of 0.0 Å for Se, 0.0 Å for O, 0.2 Å for La and 0.7 Å for Cu", "hse06_gap_eV": 2.62, "r2scan_rvv10_gap_without_spin_orbit_coupling_eV": 1.82, "spin_orbit_coupling_included": true, "bare_ionisation_energy_eV": 4.31, "bare_electron_affinity_eV": 1.69}, "film": {"formula": "PbS", "space_group": "Fm-3m", "lattice_lengths_A": [5.944, 5.944, 5.944], "face": "(100)", "cells_in_the_ending": 1, "outer_planes_before_relaxing": "PbS, PbS at 3.0 Å", "on_the_relaxed_bare_face": "each element's outermost atom lies at a depth of 0.0 Å for Pb and 0.0 Å for S", "note": "The lattice lengths are the unstrained crystal's, and the bare levels the strained film's.", "hse06_gap_eV": 0.3, "r2scan_rvv10_gap_without_spin_orbit_coupling_eV": 0.59, "spin_orbit_coupling_included": true, "bare_ionisation_energy_eV": 4.42, "bare_electron_affinity_eV": 4.12}, "fit": "2 cells of PbS(100) on 1 of LaCuOSe(100), with [011] along [010], in 35.4 Å² and 68 atoms; the film is strained by +4.1% and −3.8% in the plane and +0.1% along its normal", "values": {"valence_offset_eV": 0.43, "conduction_offset_eV": -1.89, "work_of_separation_J_per_m2": 0.71, "shortest_distance_across_A": 2.77, "interface_dipole_eV": 0.55, "alignment": "straddling (type I), with the lower conduction edge in PbS and the higher valence edge in PbS"}, "standard_errors": {}, "definitions": {"valence_offset_eV": "The film's valence edge less the substrate's.", "conduction_offset_eV": "The film's conduction edge less the substrate's.", "work_of_separation_J_per_m2": "The energy to part the interface into two relaxed slabs, with the film still strained.", "shortest_distance_across_A": "The shortest distance between an atom of the substrate and one of the film.", "interface_dipole_eV": "How far joining raises the film's levels against the substrate's, from where a common vacuum level puts them."}, "search": ["the learned potential PET-MAD, with D3's dispersion, relaxed 32 placings, and has a work of separation of 0.72 J/m² for this one", "LaCuOSe ends, before relaxing and in one cell of its face, in LaCuOSe, LaCuOSe at 2.0 Å", "PbS ends, before relaxing and in one cell of its face, in PbS, PbS at 3.0 Å"], "other_endings": [], "bonding": "shortest distance across 2.77 Å (Pb–O, the film's atom first); contacts within 1.17 times their covalent radii and 0.7 Å of both atoms' shortest: S–La 2.8 per nm² at 3.01 Å", "structure": {"cell_A": [[4.043, 0.0, 0.0], [0.0, 8.748, 0.0], [0.0, 0.0, 53.76]], "symbols": "La Cu O Se La Cu O Se La Cu O Se La Cu O Se La Cu O Se La Cu O Se La Cu O Se La Cu O Se La Cu O Se Pb S Pb S Pb S Pb S Pb S Pb S Pb S Pb S Pb S Pb S Pb S Pb S Pb S Pb S Pb S Pb S", "substrate_atoms": 36, "positions_from_the_learned_potential_A": [[2.02, 2.94, 7.18], [0.01, 8.45, 7.53], [0.0, 3.96, 7.0], [2.03, 7.38, 6.94], [0.0, 5.52, 8.87], [2.03, 8.58, 9.13], [2.02, 4.32, 8.97], [0.01, 1.45, 9.18], [2.02, 3.16, 11.1], [0.0, 8.65, 11.12], [0.0, 4.39, 11.02], [2.02, 7.19, 11.1], [0.0, 5.61, 13.08], [2.02, 0.0, 13.08], [2.02, 4.37, 13.08], [0.0, 1.47, 13.08], [2.02, 3.14, 15.1], [0.0, 0.0, 15.1], [0.0, 4.37, 15.1], [2.02, 7.28, 15.1], [0.0, 5.61, 17.12], [2.02, 0.0, 17.12], [2.02, 4.37, 17.12], [0.0, 1.47, 17.12], [2.02, 3.17, 19.12], [0.0, 8.62, 19.04], [4.04, 4.4, 19.2], [2.02, 7.17, 19.09], [4.04, 5.43, 21.39], [2.01, 8.64, 20.98], [2.02, 4.27, 21.28], [4.03, 1.49, 20.98], [2.01, 2.79, 23.09], [4.03, 8.5, 22.61], [4.04, 3.92, 23.32], [2.01, 7.42, 23.13], [2.01, 6.22, 46.82], [4.03, 8.41, 46.78], [4.03, 8.41, 44.01], [2.01, 6.22, 44.05], [2.01, 6.22, 40.9], [4.03, 8.41, 40.9], [4.03, 8.41, 37.93], [2.01, 6.22, 37.93], [2.01, 6.22, 34.95], [4.03, 8.41, 34.95], [4.03, 8.41, 31.98], [2.01, 6.22, 31.98], [2.01, 6.24, 28.97], [4.03, 8.42, 28.83], [4.04, 8.41, 25.9], [2.02, 6.13, 26.22], [2.01, 1.85, 46.82], [4.03, 4.03, 46.78], [4.03, 4.03, 44.01], [2.01, 1.84, 44.05], [2.01, 1.85, 40.9], [4.03, 4.03, 40.9], [4.03, 4.03, 37.93], [2.01, 1.85, 37.93], [2.01, 1.85, 34.95], [4.03, 4.03, 34.95], [4.03, 4.03, 31.98], [2.01, 1.85, 31.98], [2.01, 1.84, 28.91], [4.03, 4.01, 28.98], [4.04, 4.19, 26.09], [2.01, 1.78, 25.92]], "relaxed_positions_A": [[2.02, 2.94, 7.18], [0.01, 8.45, 7.53], [0.0, 3.96, 7.0], [2.03, 7.38, 6.94], [0.0, 5.52, 8.87], [2.03, 8.58, 9.13], [2.02, 4.32, 8.97], [0.01, 1.45, 9.18], [2.02, 3.16, 11.1], [0.0, 8.65, 11.12], [0.0, 4.39, 11.02], [2.02, 7.19, 11.1], [0.0, 5.61, 13.08], [2.02, 0.0, 13.08], [2.02, 4.37, 13.08], [0.0, 1.47, 13.08], [2.02, 3.14, 15.1], [0.0, 0.0, 15.1], [0.0, 4.37, 15.1], [2.02, 7.28, 15.1], [0.0, 5.61, 17.12], [2.02, 0.0, 17.12], [2.02, 4.37, 17.12], [0.0, 1.47, 17.12], [2.02, 3.16, 19.13], [0.0, 8.65, 19.08], [4.04, 4.4, 19.22], [2.02, 7.18, 19.08], [4.04, 5.44, 21.39], [2.02, 8.63, 20.98], [2.02, 4.27, 21.3], [4.04, 1.52, 20.99], [2.02, 2.79, 23.11], [4.04, 8.48, 22.56], [4.04, 3.9, 23.36], [2.02, 7.45, 23.15], [2.01, 6.21, 46.82], [4.03, 8.4, 46.78], [4.04, 8.4, 44.01], [2.02, 6.21, 44.05], [2.01, 6.21, 40.91], [4.03, 8.4, 40.91], [4.03, 8.4, 37.93], [2.01, 6.21, 37.93], [2.01, 6.21, 34.95], [4.03, 8.4, 34.95], [4.03, 8.4, 31.98], [2.01, 6.21, 31.98], [2.01, 6.26, 28.99], [4.03, 8.41, 28.83], [4.03, 8.39, 25.95], [2.01, 6.15, 26.23], [2.01, 1.84, 46.82], [4.03, 4.02, 46.78], [4.04, 4.02, 44.01], [2.02, 1.83, 44.05], [2.01, 1.84, 40.91], [4.03, 4.02, 40.91], [4.03, 4.02, 37.93], [2.01, 1.84, 37.93], [2.01, 1.84, 34.95], [4.03, 4.02, 34.95], [4.03, 4.02, 31.98], [2.01, 1.84, 31.98], [2.01, 1.87, 28.94], [4.03, 4.0, 29.0], [4.03, 4.19, 26.11], [2.01, 1.81, 25.97]], "largest_force_eV_per_A": 0.051}, "notes_on_the_results": {"warnings": ["Spin–orbit coupling may close or invert PbS's gap, so its edges may be out by a few tenths of an eV.", "The comparison with measurements had no search of the whole zone, and took every spin–orbit shift from r²SCAN, so it doesn't test how the edges of PbS are found here."]}, "run_times": ["structure search with the learned potential PET-MAD and D3 (68 atoms): 103 s on 16 vCPUs (AMD EPYC).", "r²SCAN+rVV10 potentials and edges of a bulk crystal in our DFT code, 2 runs (2 to 8 atoms): 5 s each on 16 vCPUs (AMD EPYC).", "HSE06 band edges of a bulk crystal in our DFT code, 2 runs (2 to 8 atoms): 8 to 14 s each on 16 vCPUs (AMD EPYC, Intel Xeon).", "r²SCAN+rVV10 relaxation of a slab in our DFT code, 3 runs (32 to 68 atoms): 26 to 178 s each on 16 vCPUs (AMD EPYC).", "r²SCAN+rVV10 single point of a slab in our DFT code, 3 runs (32 to 68 atoms): 29 to 106 s each on 16 vCPUs (AMD EPYC).", "HSE06 band edges of LaCuOSe, at listed points and over the zone, in our DFT code (8 atoms): 10 s on 16 vCPUs (AMD EPYC).", "HSE06 band edges of PbS, at listed points and over the zone, in our DFT code (2 atoms): 9 s on 16 vCPUs (AMD EPYC).", "HSE06 band edges of PbS over the zone, without and with spin–orbit coupling, each started from r²SCAN, in our DFT code (2 atoms): 54 s on 16 vCPUs (Intel Xeon)."]}